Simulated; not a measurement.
{"material": "Fm-3m Mg₂Si(110) on I-42d ZnSiAs₂(110)", "family": "junctions of semiconductors and insulators", "design": {"substrate": "ZnSiAs2", "film": "Mg2Si", "fit": 1}, "method": "One abrupt interface between two stoichiometric slabs in vacuum, at 0 K, with the film strained to the substrate. Indices are on the axes of each space group's standard setting. Each crystal was relaxed beforehand in r²SCAN+rVV10 in VASP. The learned potential PET-MAD ranked its faces and endings, and with D3 chose the arrangement, and but for magnetic metals and some other magnets set the film's thinning and inner displacements and each slab's far face, which DFT holds as they are. r²SCAN+rVV10 in our DFT code (PAW, 480 eV, dipole correction) relaxed up to 6 Å on each side of the interface, and the same atoms of each slab alone, for up to three pairs of endings. The values are those of the pair with the highest work of separation less the cost of its two cuts, which is the potential's less what the bare slabs gain in DFT. Band edges are those of the unstrained bulk crystals in HSE06, plus any spin–orbit shift from r²SCAN in VASP, lined up by the atoms' potentials in each slab's middle, and followed to the interface along any field there.", "check_against_measurements": {"summary": "The valence offsets were compared with published measurements on 103 pairs, whatever face was measured, and the conduction offsets on 40, many of them derived from measured gaps. They were 0.91 and 0.93 eV off (root mean square). Half of the valence offsets were within 0.38 eV, but 19 missed by over 1 eV, and the worst by 3.9 eV. Sorted afterwards, those with a face that is said to be made neutral by a partly filled plane, or with a warning of a field, did no better than predicting no change, and those with a gap of over 6 eV were about 1.2 eV off. The work and the dipole are unchecked. About a fifth of the library was added after this comparison: most of its magnets, ordered alloys and semimetals, every crystal of over 24 atoms, and those with Pr, Nd or a noble gas.", "properties": {"valence offset": {"bar": "missed, with a mean error in a change of 0.92 eV, against a bar of 0.35 and 1.76 for predicting no change", "least_change_taken_as_resolved": "0.95 eV"}, "conduction offset": {"bar": "missed, with a mean error in a change of 0.70 eV, against a bar of 0.35 and 1.42 for predicting no change", "least_change_taken_as_resolved": "0.95 eV"}}}, "known_limit": "Our DFT code often warns that a k-mesh, which is shifted off Γ, lacks the crystal's symmetry. For 107 bulk crystals with that warning, the HSE06 gaps were within 0.1 eV of VASP's. Its effect on the slabs is untested.", "warnings": ["Nothing tests how far the two crystals would react in time, or whether this interface could be grown. Other faces, endings or oxygen contents can give very different values."], "substrate": {"formula": "ZnSiAs2", "space_group": "I-42d", "lattice_lengths_A": [5.592, 5.592, 10.902], "face": "(110)", "cells_in_the_ending": 1, "outer_planes_before_relaxing": "ZnSiAs₂, ZnSiAs₂ at 2.0 Å", "on_the_relaxed_bare_face": "each element's outermost atom lies at a depth of 0.0 Å for As, 0.8 Å for Zn and 0.9 Å for Si", "hse06_gap_eV": 1.69, "r2scan_rvv10_gap_without_spin_orbit_coupling_eV": 1.37, "spin_orbit_coupling_included": true, "bare_ionisation_energy_eV": 5.37, "bare_electron_affinity_eV": 3.68}, "film": {"formula": "Mg2Si", "space_group": "Fm-3m", "lattice_lengths_A": [6.322, 6.322, 6.322], "face": "(110)", "cells_in_the_ending": 1, "outer_planes_before_relaxing": "Mg₂Si, Mg₂Si at 2.2 Å", "on_the_relaxed_bare_face": "each element's outermost atom lies at a depth of 0.0 Å for Si and 0.1 Å for Mg", "note": "The lattice lengths are the unstrained crystal's, and the bare levels the strained film's.", "hse06_gap_eV": 0.54, "r2scan_rvv10_gap_without_spin_orbit_coupling_eV": 0.4, "spin_orbit_coupling_included": false, "bare_ionisation_energy_eV": 4.25, "bare_electron_affinity_eV": 3.71}, "fit": "3 cells of Mg₂Si(110) on 2 of ZnSiAs₂(110), with [1-1-2] along [1-10], in 86.2 Å² and 186 atoms; the film is strained by +2.1% and −0.4% in the plane and −0.3% along its normal", "values": {"valence_offset_eV": 0.39, "conduction_offset_eV": -0.77, "work_of_separation_J_per_m2": 1.29, "shortest_distance_across_A": 2.44, "interface_dipole_eV": -0.73, "alignment": "straddling (type I), with the lower conduction edge in Mg₂Si and the higher valence edge in Mg₂Si"}, "standard_errors": {}, "definitions": {"valence_offset_eV": "The film's valence edge less the substrate's.", "conduction_offset_eV": "The film's conduction edge less the substrate's.", "work_of_separation_J_per_m2": "The energy to part the interface into two relaxed slabs, with the film still strained.", "shortest_distance_across_A": "The shortest distance between an atom of the substrate and one of the film.", "interface_dipole_eV": "How far joining raises the film's levels against the substrate's, from where a common vacuum level puts them."}, "search": ["the learned potential PET-MAD, with D3's dispersion, relaxed 32 placings, and has a work of separation of 1.39 J/m² for this one", "ZnSiAs₂ ends, before relaxing and in one cell of its face, in ZnSiAs₂, ZnSiAs₂ at 2.0 Å", "Mg₂Si ends, before relaxing and in one cell of its face, in Mg₂Si, Mg₂Si at 2.2 Å"], "other_endings": [], "bonding": "shortest distance across 2.44 Å (Si–As, the film's atom first); contacts within 1.17 times their covalent radii and 0.7 Å of both atoms' shortest: Si–As 2.3 per nm² at 2.44–2.49 Å, Si–Zn 2.3 per nm² at 2.44–2.45 Å, Mg–As 8.1 per nm² at 2.68–2.96 Å, Mg–Zn 2.3 per nm² at 2.81–2.90 Å, Mg–Si 4.6 per nm² at 2.81–2.85 Å", "structure": {"cell_A": [[4.643, 6.401, 0.0], [-8.825, 6.401, 0.0], [0.0, 0.0, 57.6]], "symbols": "As Zn Si As As Zn Si As As Zn Si As As Zn Si As As Zn Si As As Zn Si As As Zn Si As As Zn Si As As Zn Si As As Zn Si As As Zn Si As As Zn Si As As Zn Si As As Zn Si As As Zn Si As As Zn Si As As Zn Si As As Zn Si As As Zn Si As As Zn Si As As Zn Si As As Zn Si As As Zn Si As As Zn Si As Mg Mg Si Mg Mg Si Mg Mg Si Mg Mg Si Mg Mg Si Mg Mg Si Mg Mg Si Mg Mg Si Mg Mg Si Mg Mg Si Mg Mg Si Mg Mg Si Mg Mg Si Mg Mg Si Mg Mg Si Mg Mg Si Mg Mg Si Mg Mg Si Mg Mg Si Mg Mg Si Mg Mg Si Mg Mg Si Mg Mg Si Mg Mg Si Mg Mg Si Mg Mg Si Mg Mg Si Mg Mg Si Mg Mg Si Mg Mg Si", "substrate_atoms": 96, "positions_from_the_learned_potential_A": [[1.37, 3.94, 6.69], [-2.8, 9.41, 7.49], [-5.17, 6.02, 7.51], [-3.1, 7.0, 7.0], [-6.55, 7.2, 8.99], [2.26, 3.27, 8.93], [-2.06, 6.39, 9.02], [-4.23, 10.42, 9.13], [-3.14, 7.22, 10.98], [-5.44, 6.41, 11.05], [-3.14, 9.58, 11.04], [1.19, 3.96, 11.06], [-4.27, 10.36, 12.95], [-2.09, 6.4, 13.0], [2.32, 3.2, 13.0], [-6.53, 7.24, 13.05], [1.25, 4.04, 14.93], [-3.14, 9.6, 14.98], [-5.46, 6.4, 14.98], [-3.22, 7.16, 15.03], [-6.59, 7.16, 16.91], [2.32, 3.2, 16.96], [-2.09, 6.4, 16.96], [-4.21, 10.44, 17.01], [-3.16, 7.24, 18.89], [-5.46, 6.4, 18.94], [-3.14, 9.6, 18.94], [1.19, 3.96, 18.99], [-4.27, 10.36, 20.86], [-2.09, 6.4, 20.91], [2.32, 3.2, 20.91], [-6.53, 7.24, 20.96], [1.25, 4.04, 22.84], [-3.14, 9.6, 22.89], [-5.46, 6.4, 22.89], [-3.22, 7.16, 22.94], [-6.61, 7.19, 24.81], [2.33, 3.22, 24.85], [-2.1, 6.39, 24.87], [-4.2, 10.43, 24.9], [-3.21, 7.21, 26.8], [-5.5, 6.32, 26.77], [-3.1, 9.57, 26.8], [1.23, 4.0, 26.86], [-4.2, 10.26, 28.74], [-8.67, 6.31, 28.61], [2.21, 3.34, 28.93], [-6.39, 7.29, 28.94], [-5.36, 3.94, 6.69], [-0.71, 3.01, 7.49], [1.56, 6.02, 7.51], [3.63, 7.0, 7.0], [0.18, 7.2, 8.99], [-4.47, 3.27, 8.93], [-8.79, 6.39, 9.02], [-2.14, 4.02, 9.13], [-1.05, 0.82, 10.98], [1.29, 6.41, 11.05], [-1.05, 3.18, 11.04], [-0.9, 10.36, 11.06], [-2.18, 3.96, 12.95], [4.64, 6.4, 13.0], [0.23, 9.6, 13.0], [0.2, 7.24, 13.05], [-5.49, 4.04, 14.93], [-1.05, 3.2, 14.98], [1.28, 6.4, 14.98], [3.51, 7.16, 15.03], [0.14, 7.16, 16.91], [-4.41, 3.2, 16.96], [4.64, 6.4, 16.96], [-2.12, 4.04, 17.01], [-1.07, 0.84, 18.89], [1.28, 6.4, 18.94], [-1.05, 3.2, 18.94], [-0.9, 10.36, 18.99], [-2.18, 3.96, 20.86], [4.64, 6.4, 20.91], [0.23, 9.6, 20.91], [0.2, 7.24, 20.96], [-5.49, 4.04, 22.84], [-1.05, 3.2, 22.89], [1.28, 6.4, 22.89], [3.51, 7.16, 22.94], [0.14, 7.17, 24.81], [-4.39, 3.2, 24.83], [4.64, 6.4, 24.86], [-2.11, 4.03, 24.92], [-1.08, 0.86, 26.79], [1.27, 6.42, 26.83], [-0.99, 3.23, 26.85], [-0.85, 10.32, 26.86], [-2.05, 3.9, 28.85], [-2.18, 6.52, 28.88], [-4.43, 3.36, 28.92], [0.23, 7.33, 28.85], [-3.26, 5.13, 50.79], [1.35, 8.61, 50.79], [-1.03, 3.67, 50.91], [-1.07, 2.09, 48.69], [-0.99, 5.24, 48.69], [1.29, 6.87, 48.72], [-3.24, 5.27, 46.45], [1.34, 8.47, 46.45], [-1.03, 3.67, 46.45], [-1.07, 2.07, 44.22], [-0.98, 5.27, 44.22], [1.29, 6.87, 44.22], [-3.24, 5.27, 41.99], [1.34, 8.47, 41.99], [-1.03, 3.67, 41.99], [-1.07, 2.07, 39.76], [-0.98, 5.27, 39.76], [1.29, 6.87, 39.76], [-3.24, 5.27, 37.53], [1.34, 8.47, 37.53], [-1.03, 3.67, 37.53], [-1.04, 2.05, 35.31], [-0.99, 5.28, 35.33], [1.3, 6.87, 35.31], [-3.23, 5.24, 33.2], [1.31, 8.53, 33.13], [-1.03, 3.63, 33.14], [-1.2, 2.11, 30.78], [-0.92, 5.28, 31.05], [1.26, 6.91, 31.01], [1.23, 5.13, 50.79], [1.19, 2.21, 50.79], [-5.37, 10.07, 50.91], [-5.4, 8.49, 48.69], [3.5, 5.24, 48.69], [-7.69, 6.87, 48.72], [1.25, 5.27, 46.45], [1.18, 2.07, 46.45], [-5.36, 10.07, 46.45], [-5.41, 8.47, 44.22], [3.5, 5.27, 44.22], [-7.68, 6.87, 44.22], [1.25, 5.27, 41.99], [1.18, 2.07, 41.99], [-5.36, 10.07, 41.99], [-5.41, 8.47, 39.76], [3.5, 5.27, 39.76], [-7.68, 6.87, 39.76], [1.25, 5.27, 37.53], [1.18, 2.07, 37.53], [-5.36, 10.07, 37.53], [-5.44, 8.47, 35.3], [3.54, 5.27, 35.3], [-7.68, 6.87, 35.28], [1.22, 5.21, 33.17], [1.21, 2.1, 32.99], [-5.36, 10.07, 33.06], [-4.92, 8.58, 30.79], [3.26, 5.2, 30.8], [-7.88, 6.86, 30.9], [-3.1, 11.53, 50.79], [-3.14, 8.61, 50.79], [-0.88, 10.07, 50.91], [-0.91, 8.49, 48.69], [-5.48, 5.24, 48.69], [-3.2, 6.87, 48.72], [-3.08, 11.67, 46.45], [-3.15, 8.47, 46.45], [-0.87, 10.07, 46.45], [-0.92, 8.47, 44.22], [-5.47, 5.27, 44.22], [-3.2, 6.87, 44.22], [-3.08, 11.67, 41.99], [-3.15, 8.47, 41.99], [-0.87, 10.07, 41.99], [-0.92, 8.47, 39.76], [-5.47, 5.27, 39.76], [-3.2, 6.87, 39.76], [-3.08, 11.67, 37.53], [-3.15, 8.47, 37.53], [-0.87, 10.07, 37.53], [-0.91, 8.47, 35.34], [-5.5, 5.29, 35.34], [-3.2, 6.87, 35.37], [-3.07, 11.63, 33.01], [-3.12, 8.48, 33.22], [-0.88, 10.11, 33.16], [-1.02, 8.5, 31.05], [-5.32, 5.3, 30.78], [-3.1, 6.81, 31.13]], "relaxed_positions_A": [[1.37, 3.94, 6.69], [-2.8, 9.41, 7.49], [-5.17, 6.02, 7.51], [-3.1, 7.0, 7.0], [-6.55, 7.2, 8.99], [2.26, 3.27, 8.93], [-2.06, 6.39, 9.02], [-4.23, 10.42, 9.13], [-3.14, 7.22, 10.98], [-5.44, 6.41, 11.05], [-3.14, 9.58, 11.04], [1.19, 3.96, 11.06], [-4.27, 10.36, 12.95], [-2.09, 6.4, 13.0], [2.32, 3.2, 13.0], [-6.53, 7.24, 13.05], [1.25, 4.04, 14.93], [-3.14, 9.6, 14.98], [-5.46, 6.4, 14.98], [-3.22, 7.16, 15.03], [-6.59, 7.16, 16.91], [2.32, 3.2, 16.96], [-2.09, 6.4, 16.96], [-4.21, 10.44, 17.01], [-3.16, 7.24, 18.89], [-5.46, 6.4, 18.94], [-3.14, 9.6, 18.94], [1.19, 3.96, 18.99], [-4.27, 10.36, 20.86], [-2.09, 6.4, 20.91], [2.32, 3.2, 20.91], [-6.53, 7.24, 20.96], [1.25, 4.04, 22.84], [-3.14, 9.6, 22.89], [-5.46, 6.4, 22.89], [-3.22, 7.16, 22.94], [-6.6, 7.18, 24.81], [2.34, 3.21, 24.85], [-2.1, 6.38, 24.87], [-4.19, 10.44, 24.91], [-3.2, 7.21, 26.8], [-5.51, 6.34, 26.81], [-3.07, 9.57, 26.8], [1.21, 4.0, 26.84], [-4.21, 10.26, 28.72], [-8.67, 6.33, 28.65], [2.23, 3.37, 28.88], [-6.38, 7.34, 28.98], [-5.36, 3.94, 6.69], [-0.71, 3.01, 7.49], [1.56, 6.02, 7.51], [3.63, 7.0, 7.0], [0.18, 7.2, 8.99], [-4.47, 3.27, 8.93], [-8.79, 6.39, 9.02], [-2.14, 4.02, 9.13], [-1.05, 0.82, 10.98], [1.29, 6.41, 11.05], [-1.05, 3.18, 11.04], [-0.9, 10.36, 11.06], [-2.18, 3.96, 12.95], [4.64, 6.4, 13.0], [0.23, 9.6, 13.0], [0.2, 7.24, 13.05], [-5.49, 4.04, 14.93], [-1.05, 3.2, 14.98], [1.28, 6.4, 14.98], [3.51, 7.16, 15.03], [0.14, 7.16, 16.91], [-4.41, 3.2, 16.96], [4.64, 6.4, 16.96], [-2.12, 4.04, 17.01], [-1.07, 0.84, 18.89], [1.28, 6.4, 18.94], [-1.05, 3.2, 18.94], [-0.9, 10.36, 18.99], [-2.18, 3.96, 20.86], [4.64, 6.4, 20.91], [0.23, 9.6, 20.91], [0.2, 7.24, 20.96], [-5.49, 4.04, 22.84], [-1.05, 3.2, 22.89], [1.28, 6.4, 22.89], [3.51, 7.16, 22.94], [0.13, 7.17, 24.81], [-4.38, 3.2, 24.83], [4.64, 6.4, 24.86], [-2.1, 4.03, 24.92], [-1.07, 0.87, 26.8], [1.27, 6.42, 26.83], [-1.0, 3.24, 26.86], [-0.84, 10.34, 26.85], [-2.07, 3.91, 28.86], [-2.18, 6.52, 28.9], [-4.44, 3.35, 28.91], [0.23, 7.33, 28.86], [-3.26, 5.12, 50.86], [1.35, 8.61, 50.86], [-1.03, 3.66, 50.98], [-1.07, 2.09, 48.75], [-0.99, 5.24, 48.76], [1.29, 6.87, 48.79], [-3.24, 5.27, 46.52], [1.34, 8.47, 46.52], [-1.03, 3.67, 46.52], [-1.07, 2.07, 44.29], [-0.99, 5.27, 44.29], [1.29, 6.87, 44.29], [-3.24, 5.27, 42.06], [1.34, 8.47, 42.06], [-1.03, 3.67, 42.06], [-1.07, 2.07, 39.83], [-0.99, 5.27, 39.83], [1.29, 6.87, 39.83], [-3.24, 5.27, 37.6], [1.34, 8.47, 37.6], [-1.03, 3.67, 37.6], [-1.04, 2.05, 35.36], [-0.99, 5.27, 35.38], [1.3, 6.86, 35.36], [-3.23, 5.24, 33.25], [1.31, 8.53, 33.18], [-1.03, 3.62, 33.17], [-1.21, 2.1, 30.8], [-0.94, 5.28, 31.09], [1.24, 6.91, 31.04], [1.23, 5.12, 50.86], [1.19, 2.2, 50.86], [-5.37, 10.06, 50.98], [-5.41, 8.49, 48.75], [3.5, 5.24, 48.76], [-7.69, 6.87, 48.79], [1.25, 5.27, 46.52], [1.18, 2.07, 46.52], [-5.36, 10.07, 46.52], [-5.41, 8.47, 44.29], [3.5, 5.27, 44.29], [-7.69, 6.87, 44.29], [1.25, 5.27, 42.06], [1.18, 2.07, 42.06], [-5.36, 10.07, 42.06], [-5.41, 8.47, 39.83], [3.5, 5.27, 39.83], [-7.69, 6.87, 39.83], [1.25, 5.27, 37.6], [1.18, 2.07, 37.6], [-5.36, 10.07, 37.6], [-5.44, 8.47, 35.36], [3.53, 5.27, 35.35], [-7.69, 6.87, 35.33], [1.21, 5.22, 33.21], [1.21, 2.1, 33.03], [-5.35, 10.07, 33.09], [-4.88, 8.6, 30.81], [3.23, 5.19, 30.81], [-7.87, 6.86, 30.91], [-3.1, 11.52, 50.86], [-3.14, 8.61, 50.86], [-0.88, 10.06, 50.98], [-0.92, 8.49, 48.75], [-5.48, 5.24, 48.76], [-3.2, 6.87, 48.79], [-3.09, 11.67, 46.52], [-3.15, 8.47, 46.52], [-0.88, 10.07, 46.52], [-0.92, 8.47, 44.29], [-5.48, 5.27, 44.29], [-3.2, 6.87, 44.29], [-3.09, 11.67, 42.06], [-3.15, 8.47, 42.06], [-0.88, 10.07, 42.06], [-0.92, 8.47, 39.83], [-5.48, 5.27, 39.83], [-3.2, 6.87, 39.83], [-3.09, 11.67, 37.6], [-3.15, 8.47, 37.6], [-0.88, 10.07, 37.6], [-0.91, 8.47, 35.4], [-5.51, 5.28, 35.39], [-3.21, 6.87, 35.42], [-3.07, 11.63, 33.06], [-3.12, 8.46, 33.27], [-0.88, 10.12, 33.2], [-1.02, 8.48, 31.1], [-5.32, 5.28, 30.82], [-3.1, 6.8, 31.15]], "largest_force_eV_per_A": 0.01}, "run_times": ["structure search with the learned potential PET-MAD and D3 (186 atoms): 274 s on 16 vCPUs (Intel Xeon).", "r²SCAN+rVV10 potentials and edges of a bulk crystal in our DFT code, 2 runs (3 to 8 atoms): 5 to 8 s each on 16 vCPUs (AMD EPYC).", "HSE06 band edges of a bulk crystal in our DFT code, 2 runs (3 to 8 atoms): 7 to 18 s each on 16 vCPUs (AMD EPYC, Intel Xeon).", "r²SCAN+rVV10 relaxation of a slab in our DFT code, 3 runs (90 to 186 atoms): 91 to 622 s each on 16 vCPUs (Intel Xeon).", "r²SCAN+rVV10 single point of a slab in our DFT code, 3 runs (90 to 186 atoms): 51 to 477 s each on 16 vCPUs (Intel Xeon)."]}